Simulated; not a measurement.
{"series": "Adsorption of SiH4 on F-ended (0001) faces of semiconductors", "what_changes": "the compound", "about": "These values are gathered from the members' own records, and the series may have further members that aren't given here. A pair of members is compared in the methods that have both. The methods disagree on it if two put it in opposite orders, each by more than any stated margin, and it's otherwise too close to tell if one is within that margin. Signs are counted likewise. A percentage is null where the mean size is within the margin. Agreement between methods doesn't show that they're right.", "quantities": [{"quantity": "adsorption energy, in eV", "methods_and_checks": ["Plane-wave PAW DFT, with one adsorbate in a periodic slab's cell. A learned potential proposed the poses, r²SCAN+rVV10 relaxed the best, and the other functionals took its lowest structure, which they relaxed again on metals and left as it was elsewhere, so another form may be lower in them. Each value is for the lowest structure found in which the adsorbate stays whole, counted from the clean slab and the free adsorbate, and is negative for binding. A member that reacted in every start, or in effect in its lowest structure, is missing. Reactions weren't searched for and no barrier was calculated, so a member with no remark on a lower product may be only metastable too. Members can also differ in their cell, as each one's coverage shows, and unlike surfaces in their slab's thickness and in how fully they're ended."], "members": [{"member": "AlN(0001), with three F for every four top Al atoms", "note": "1.0 per nm²; H bonded to the surface's Al at 1.75 Å, with 4 Al–F bonds of the slab opened; its class is unchecked against measurements", "r²SCAN+rVV10": -0.84, "rev-vdW-DF2": -0.67, "RPBE-D3": -0.79, "HSE06-D3": -0.95, "ωB97M-V": -0.72}, {"member": "GaN(0001), with three F for every four top Ga atoms", "note": "1.0 per nm²; H bonded to the surface's Ga at 1.76 Å, with 1 Ga–F bond of the slab opened; the search also met a lower product of a reaction, at -1.35 eV in r²SCAN+rVV10; its class is unchecked against measurements", "r²SCAN+rVV10": -0.77, "rev-vdW-DF2": -0.62, "RPBE-D3": -0.59, "HSE06-D3": -0.8, "ωB97M-V": -0.74}, {"member": "fluorinated wurtzite ZnO(0001), with 5.6 bridging F per nm²", "note": "0.9 per nm²; Si bonded to the surface's F at 1.71 Å, with 1 Zn–F bond of the slab opened; its class is unchecked against measurements", "r²SCAN+rVV10": -0.51, "rev-vdW-DF2": -0.23, "RPBE-D3": -0.26, "HSE06-D3": -0.53, "ωB97M-V": -0.31}], "agreement": {"margin": 0.05, "all methods": {"on_each_member's_sign": {"agree": 3, "disagree": 0}, "on_each_pair's_order": {"agree": 2, "disagree": 0, "too_close_to_tell": 1}}, "rev-vdW-DF2 against r²SCAN+rVV10": {"on_each_member's_sign": {"agree": 3, "disagree": 0}, "on_each_pair's_order": {"agree": 2, "disagree": 0, "too_close_to_tell": 1}, "mean_difference": 0.2, "mean_absolute_difference_as_percent_of_the_mean_size": 28.3, "mean_absolute_difference_in_changes_between_members_as_percent_of_their_mean_size": 39.4}, "RPBE-D3 against r²SCAN+rVV10": {"on_each_member's_sign": {"agree": 3, "disagree": 0}, "on_each_pair's_order": {"agree": 3, "disagree": 0}, "mean_difference": 0.16, "mean_absolute_difference_as_percent_of_the_mean_size": 22.6, "mean_absolute_difference_in_changes_between_members_as_percent_of_their_mean_size": 60.6}, "HSE06-D3 against r²SCAN+rVV10": {"on_each_member's_sign": {"agree": 3, "disagree": 0}, "on_each_pair's_order": {"agree": 3, "disagree": 0}, "mean_difference": -0.0533, "mean_absolute_difference_as_percent_of_the_mean_size": 7.5, "mean_absolute_difference_in_changes_between_members_as_percent_of_their_mean_size": 27.3}, "ωB97M-V against r²SCAN+rVV10": {"on_each_member's_sign": {"agree": 3, "disagree": 0}, "on_each_pair's_order": {"agree": 2, "disagree": 0, "too_close_to_tell": 1}, "mean_difference": 0.117, "mean_absolute_difference_as_percent_of_the_mean_size": 16.5, "mean_absolute_difference_in_changes_between_members_as_percent_of_their_mean_size": 51.5}}}]}